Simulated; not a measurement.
{"series": "Pairs of a vacancy of O with a defect on a site of O in monoclinic ZrO2, at the charge +1", "what_changes": "the partner", "about": "These values are gathered from the members' own records, and the series may have further members that aren't given here. A pair of members is compared in the methods that have both. The methods disagree on it if two put it in opposite orders, each by more than any stated margin, and it's otherwise too close to tell if one is within that margin. Signs are counted likewise. A percentage is null where the mean size is within the margin. Agreement between methods doesn't show that they're right.", "quantities": [{"quantity": "the relaxation volume with the Fermi level tied to the conduction band's edge, in Å³", "methods_and_checks": ["Plane-wave PAW DFT, from supercells' stresses, with each method on its own lattice. Against measurements, and as a share of their mean size, HSE06 missed the volumes of 12 dopants in Si, Ge, GaAs and diamond by 20% on average, the pressure shifts of 16 levels in Si, Ge, GaAs and InP by 19%, and the traceless dipoles of 6 defects in Si and diamond by 26%, with every clear sign right. Most of those levels' shifts are largely the band's own. No other host was checked, and so no oxide or nitride."], "members": [{"member": "Cl on a site of O", "HSE06": 8.8, "DD-r²SCAN": 12.4, "r²SCAN": 12.5}, {"member": "F on a site of O", "HSE06": -0.7, "DD-r²SCAN": -1.1, "r²SCAN": -1.3}, {"member": "N on a site of O", "HSE06": 0.1, "DD-r²SCAN": 1.3, "r²SCAN": 1.2}, {"member": "a vacancy of O", "HSE06": -2.7, "DD-r²SCAN": -2.9, "r²SCAN": -2.9}], "agreement": {"margin": 0.7, "all methods": {"on_each_member's_sign": {"agree": 2, "disagree": 0, "too_close_to_tell": 2}, "on_each_pair's_order": {"agree": 6, "disagree": 0}}, "DD-r²SCAN against HSE06": {"on_each_member's_sign": {"agree": 2, "disagree": 0, "too_close_to_tell": 2}, "on_each_pair's_order": {"agree": 6, "disagree": 0}, "mean_difference": 1.05, "mean_absolute_difference_as_percent_of_the_mean_size": 43.9, "mean_absolute_difference_in_changes_between_members_as_percent_of_their_mean_size": 38.0}, "r²SCAN against HSE06": {"on_each_member's_sign": {"agree": 2, "disagree": 0, "too_close_to_tell": 2}, "on_each_pair's_order": {"agree": 6, "disagree": 0}, "mean_difference": 1.0, "mean_absolute_difference_as_percent_of_the_mean_size": 45.5, "mean_absolute_difference_in_changes_between_members_as_percent_of_their_mean_size": 40.2}}}]}